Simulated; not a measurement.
{"formula": "GdAt2Br", "space_group": "C2/m", "property": "magnetic ground state among collinear orders", "method": {"name": "r²SCAN+rVV10", "program": "dft", "known_error": "On compounds whose moments are Gd's in our tests, it told rightly whether a magnet has a net moment or is an antiferromagnet in 74 of 88, and gave a net moment to 14 of the 68 antiferromagnets."}, "notes": ["The moments are spins alone, and a site's is that within a sphere whose radius is about 0.4 of its atom's shortest bond.", "The values with spin–orbit coupling rest on a further run, with no atom moved and the spins started along c. All the others leave it out.", "Nearly all the compounds of At from which the hull is built are copies of like elements' compounds, so a missing competing phase is likelier than usual.", "Spin–orbit coupling, left out unless a result names it, is strong in At. In our r²SCAN tests it raised four astatides' formation energies by 0.2 eV per At atom, lowered KAtF₄'s by as much, and narrowed the astatides' gaps by up to 0.9 eV.", "The gap in r²SCAN+rVV10 is typically 20 to 30% too narrow, by our tests.", "With spin–orbit coupling a gap in r²SCAN+rVV10 is usually too narrow, so it needn't be nearer the real one than the gap without."], "caution": "Some of these results are doubtful; see the notes after them.", "structure": {"cell": {"a": 7.646, "b": 12.847, "c": 7.488, "beta": 108.87}, "sites": [["Gd", "4g", 0, 0.1621, 0], ["At", "8j", 0.2513, 0.1659, 0.7414], ["Br", "4i", 0.2104, 0, 0.2271]], "relaxed_in": "r²SCAN+rVV10", "starting_structure": "a guess, made by putting other elements into another crystal's structure, with its cell estimated from like compounds, by learned potentials and a fit to DFT's volumes"}, "values": {"magnetic_order": "antiferromagnetic", "kind_of_order_is_decided_in_this_method": true, "net_moment_μB_per_formula_unit": 0.0, "site_moments_μB": {"Gd": [6.98, -6.98]}, "with_spin_orbit": {"sizes_of_spin_moments_μB": {"Gd": 6.95}}, "without_it_on_the_same_k_points": {"sizes_of_spin_moments_μB": {"Gd": 6.98}}, "list_of_orders": [{"order": "spins opposed in all of the Gd–Gd pairs at 4.17 Å, all at 4.44 Å and 1/3 at 7.48 Å", "energy_meV_per_magnetic_atom": -1.2}, {"order": "the ground state's order (spins opposed in all of the Gd–Gd pairs at 4.17 Å, all at 4.44 Å and none at 7.48 Å)", "energy_meV_per_magnetic_atom": -1.1}, {"order": "spins opposed in all of the Gd–Gd pairs at 4.17 Å, half at 4.44 Å and 1/3 at 7.48 Å", "energy_meV_per_magnetic_atom": -0.9}, {"order": "spins opposed in all of the Gd–Gd pairs at 4.17 Å, half at 4.44 Å and 2/3 at 7.48 Å", "energy_meV_per_magnetic_atom": -0.9}, {"order": "parallel spins", "energy_meV_per_magnetic_atom": 0}]}, "ground_state": {"method": "r²SCAN+rVV10", "program": "dft", "energy_above_hull_meV_per_atom": 24}, "notes_on_the_results": {"notes": ["By their coarse meshes of k-points, the list's energies can be several meV off.", "Spins are opposed in all of the Gd–Gd pairs at 4.16 Å and in all at 4.44 Å. The spins form alternating (010) layers, 2.3 to 4.2 Å apart.", "This is the lowest state found from 12 collinear starts. The list's distances and energies, per Gd, are from rougher runs with fewer k-points, on the structure relaxed from parallel spins. With the two compared states relaxed and with the full k-points, this state lies 1.1 meV per Gd below parallel spins. The list leaves out further states, from −0.7 up."]}}